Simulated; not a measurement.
{"formula": "V4SiTe4", "space_group": "Pbam", "property": "orbital make-up of the electronic states", "method": {"name": "r²SCAN+rVV10, with Löwdin's projections of the states", "program": "our DFT code", "known_error": "In our tests on 61 crystals, our DFT code and VASP agreed within 0.05 eV on a centre and 1 point on a share nine times in ten, but another choice of orbitals often changes a share by 10 to 60% of itself, and typically moves a centre by 0.1 eV, or by 0.3 for an early metal's d and 0.7 for a metal's p."}, "notes": ["Our DFT code projects the states on free atoms' orbitals, made orthogonal by Löwdin's method, and our own script averages over energy, so counts and shares are approximate.", "A shell's centre is the mean energy of the middle 80% of its filled states, over all its element's atoms, and its marks are the means around their 10% and 90% points. Its count includes its share of the bonds, so a formally empty shell has one too.", "Energies are from the Fermi level, and states are counted down to −17 eV. A shell may have gaps between its marks, so its centre is a mean and needn't be a level. Weight in a distant band can pull a mark far out, and the centre too.", "Densities of states are of both spins, and are converged to about 5%, except beside narrow peaks and in dips. Those at the Fermi level are averaged over about 0.1 eV, so beside a steep edge they take in its tail.", "The rest of the states lies in shells that aren't named, such as most elements' outer s, or in no orbital, as between the atoms. Most metals' empty p shells aren't projected on, so their neighbours' counts and shares take in part of that weight.", "These states are calculated without spin–orbit coupling, which would split Te 5p."], "caution": "The crystal's structure or ground state is in some doubt; see the notes after the results.", "structure": {"cell": {"a": 10.258, "b": 17.781, "c": 4.575}, "sites": [["V", "4g", 0.0581, 0.1171, 0], ["V", "4g", 0.2045, 0.9679, 0], ["V", "4h", 0.1032, 0.894, 0.5], ["V", "4h", 0.1847, 0.0605, 0.5], ["Si", "4e", 0, 0, 0.25], ["Te", "4g", 0.178, 0.8177, 0], ["Te", "4g", 0.1788, 0.6039, 0], ["Te", "4h", 0.0965, 0.2036, 0.5], ["Te", "4h", 0.1485, 0.4424, 0.5]], "relaxed_in": "r²SCAN+rVV10", "starting_structure": "a guess, made by putting other elements into another crystal's structure, and relaxing or resizing it with learned potentials"}, "values": {"filled_shells": {"V 3d": {"electrons_per_atom": 4.0, "centre_eV": -1.84, "lower_mark_eV": -4.7, "upper_mark_eV": -0.5}, "Si 3p": {"electrons_per_atom": 3.0, "centre_eV": null, "lower_mark_eV": null, "upper_mark_eV": -2.6}, "Te 5s": {"electrons_per_atom": 1.8, "centre_eV": -11.37, "lower_mark_eV": -12.3, "upper_mark_eV": -7.7}, "Te 5p": {"electrons_per_atom": 4.3, "centre_eV": -2.99, "lower_mark_eV": -4.9, "upper_mark_eV": -0.8}}, "states_at_the_fermi_level_per_eV_per_atom": 0.31, "mean_states_per_eV_per_atom_in_ranges_from_the_fermi_level": {"−1.5 to 0 eV": 0.85, "−0.3 to 0 eV": 0.29, "0 to 0.3 eV": 0.33, "0 to 1.5 eV": 0.77}, "shares_at_the_fermi_level_percent": {"V 3d": 58, "Te 5p": 40, "the rest": 2}, "states_at_the_fermi_level_per_eV_per_atom_of_its_element": {"V 3d": 0.4, "Si 3p": 0.005, "Te 5s": 0.001, "Te 5p": 0.27}}, "ground_state": {"method": "r²SCAN+rVV10", "program": "our DFT code", "energy_above_hull_meV_per_atom": 51, "magnetic_order": "antiferromagnetic", "kind_of_order_is_decided_in_this_method": false}, "notes_on_the_results": {"notes": ["Part of Si 3p lies far down, among the s bands, which pull its lower mark down to −8.9 eV, and can pull its centre too, which comes out at −4.65 eV, so neither is given as a value.", "Within 1.5 eV of the Fermi level the density of states, per eV and atom and averaged over about 0.1 eV, is highest (1.49) at −0.85 eV. It stays above half of that from −1.03 to −0.33 eV. Within 1.5 eV of the Fermi level it is lowest (0.24) at −0.15 eV.", "The remaining notes are on the crystal's structure and ground state.", "The magnetic order is undecided, since the lowest states are too close to rank with confidence. DFT often gives a metal weak moments that the real one lacks, so this one's may not be real."]}, "run_times": {"this_property": ["Our DFT code, r²SCAN+rVV10 single point with density of states, 2 runs (36 atoms, 392-point k-mesh for the density of states, spin-polarised): 28 min (96 k-points) and 58 min (216 k-points) on 16 vCPUs (AMD EPYC)."]}}